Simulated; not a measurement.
{"series": "The size of an interstitial Au in crystals with a gap, at the charge +1", "what_changes": "the host", "about": "These values are gathered from the members' own records, and the series may have further members that aren't given here. A pair of members is compared in the methods that have both. The methods disagree on it if two put it in opposite orders, each by more than any stated margin, and it's otherwise too close to tell if one is within that margin. Signs are counted likewise. A percentage is null where the mean size is within the margin. Agreement between methods doesn't show that they're right.", "quantities": [{"quantity": "the relaxation volume with the Fermi level tied to the conduction band's edge, in Å³", "methods_and_checks": ["Plane-wave PAW DFT, from supercells' stresses, with each method on its own lattice. Against measurements, and as a share of their mean size, HSE06 missed the volumes of 12 dopants in Si, Ge, GaAs and diamond by 20% on average, the pressure shifts of 16 levels in Si, Ge, GaAs and InP by 19%, and the traceless dipoles of 6 defects in Si and diamond by 26%, with every clear sign right. Most of those levels' shifts are largely the band's own. No other host was checked, and so no oxide or nitride."], "members": [{"member": "4H-SiC", "note": "At the charge +1 the added Au has taken a site of Si, and the atom between the sites is the Si that it ousted."}, {"member": "monoclinic HfO2", "HSE06": 11.7, "DD-r²SCAN": 12.7, "r²SCAN": 12.7}, {"member": "silicon", "HSE06": 15.5, "DD-r²SCAN": 15.7, "r²SCAN": 15.8}, {"member": "wurtzite GaN", "HSE06": 29.3, "DD-r²SCAN": 28.8, "r²SCAN": 29.4}, {"member": "zinc-blende GaAs", "HSE06": 41.5, "DD-r²SCAN": 41.0, "r²SCAN": 41.1}, {"member": "α-Al2O3", "HSE06": 32.3, "DD-r²SCAN": 31.5, "r²SCAN": 32.4}, {"member": "α-quartz", "note": "This volume may depend on the supercell."}, {"member": "β-Si3N4", "HSE06": 6.9, "DD-r²SCAN": 7.0, "r²SCAN": 7.2}]}]}